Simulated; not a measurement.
{"formula": "FrSb2S4", "space_group": "P-1", "property": "effective masses", "method": {"name": "r²SCAN+rVV10 without spin–orbit coupling or phonons, as the bare bands' conductivity masses, averaged over each edge's carriers at 300 K", "program": "The DFT code and BoltzTraP2 26.3.1", "known_error": "In our tests against HSE06 with spin–orbit coupling, r²SCAN's mean masses were 8% off for the electrons of 12 semiconductors and 13% off for the holes of nine, which were mostly too light."}, "notes": ["A carrier's mass is the harmonic mean over directions.", "The distance to the next band is the least at one k-point, among the states within 0.1 eV of the edge.", "Coordinates of k are in the reciprocal axes of the conventional cell.", "The remaining notes are on the crystal's structure and ground state.", "Nearly all the compounds of Fr from which the hull is built are copies of like elements' compounds, so a missing competing phase is likelier than usual.", "The gap in r²SCAN+rVV10 is typically 20 to 30% too narrow, by our tests."], "values": {"electron_mass_mₑ": 0.6, "electron_masses_by_direction_mₑ": {"at 13° from a": 0.26, "at 12° from [011]": 1.4, "at 16° from [1−11]": 2.5}, "electron_density_of_states_mass_mₑ": 1.0, "effective_density_of_conduction_states_at_300_K_per_cm3": 2.5e+19, "conduction_bottom_at": "zone-boundary point k = (0.5, 0.5, 0)", "distance_to_the_next_conduction_band_eV": 0.37, "hole_mass_mₑ": 1.4, "hole_masses_by_direction_mₑ": {"at 7° from [110]": 0.96, "at 9° from [1−1−1]": 1.4, "at 8° from [1−11]": 2.7}, "hole_density_of_states_mass_mₑ": 1.7, "effective_density_of_valence_states_at_300_K_per_cm3": 5.4e+19, "valence_top_at": "zone-boundary point k = (0, 0, 0.5)", "distance_to_the_next_valence_band_eV": 0.31}, "structure": {"cell": {"a": 6.469, "b": 6.76, "c": 9.688, "alpha": 80.33, "beta": 88.97, "gamma": 75.28}, "sites": [["Fr", "2i", 0.1772, 0.1643, 0.0684], ["Sb", "2i", 0.1602, 0.1839, 0.5457], ["Sb", "2i", 0.4149, 0.5941, 0.6759], ["S", "2i", 0.0875, 0.475, 0.7129], ["S", "2i", 0.2041, 0.8411, 0.4108], ["S", "2i", 0.3119, 0.9265, 0.7618], ["S", "2i", 0.4131, 0.5767, 0.0761]], "relaxed_in": "r²SCAN+rVV10", "starting_structure": "a guess, made by putting other elements into another crystal's structure, with its cell estimated from like compounds, by learned potentials and a fit to DFT's volumes"}, "ground_state": {"method": "r²SCAN+rVV10", "program": "dft", "energy_above_hull_meV_per_atom": 0, "magnetic_order": "none"}, "run_times": {"this_property": ["r²SCAN+rVV10 single point with band energies, 5 runs (14 atoms, 24 k-points): from 11 s (bands at 71 k-points) to 63 s (bands at 264 k-points) on 16 vCPUs, summing to 3.1 min.", "BoltzTraP2, band interpolation and Boltzmann transport (14 atoms, 5 bands, 581 irreducible k-points): 5 s on 4 vCPUs (Intel Xeon).", "Together these used 50 vCPU-minutes."]}}